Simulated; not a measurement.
{"material": "amorphous Si₉₁Sc₉ oxynitride with 32% N", "family": "silicate, aluminate and oxynitride glasses", "design": {"Al": 0, "Mg": 0, "Sr": 0, "La": 0, "Y": 0, "Sc": 9, "Ta": 0, "Ti": 0, "nitrogen": 32}, "nominal_atomic_percent": {"Si": 33.89, "Sc": 3.35, "O": 42.68, "N": 20.08}, "method": "One small cell of this glass, which a learned potential quenched from the melt. r²SCAN in the DFT code relaxed the atoms without spin, in a cell whose volume the potential had set, and HSE06 was run on the result. A gap lies between a cell's highest filled and lowest empty levels at Γ, so tail and defect states count. The formation energy is from the elements' crystals and O₂ and N₂ molecules, with no correction. The quench is many orders of magnitude faster than any real melt's, and the glass has no hydrogen or pores, so a deposited film may be denser or lighter. This composition may crystallise, unmix or lose nitrogen when it is really melted.", "check_against_measurements": "None of these values has been checked against measurements.", "atoms_in_the_cell": {"N": 16, "O": 35, "Sc": 2, "Si": 28}, "shows_crystalline_order": false, "formation_energy_ev_per_atom": -2.269, "r2scan_gap_ev": 3.895, "hse06_gap_ev": 5.001, "relaxation": {"converged": true, "steps": 8, "energy_change_ev": -0.095, "largest_force_left_ev_per_angstrom": 0.044}, "structure_from_the_learned_potential": {"cubic_cell_side_angstrom": 10.175, "positions_angstrom": {"N": [[0.133, 4.452, 9.935], [6.761, 0.551, 10.088], [7.04, 3.876, 3.687], [4.329, 5.286, 0.515], [8.075, 3.154, 0.984], [4.345, 3.163, 3.681], [6.134, 3.657, 6.026], [7.055, 5.735, 1.847], [7.224, 0.801, 2.334], [5.383, 2.88, 1.065], [8.223, 8.42, 1.334], [0.286, 10.015, 7.175], [2.032, 5.912, 9.397], [9.292, 8.182, 5.967], [2.197, 1.091, 2.652], [7.492, 0.018, 7.16]], "O": [[6.013, 6.115, 4.812], [5.84, 8.444, 1.613], [0.296, 7.141, 2.306], [1.45, 9.224, 4.703], [10.085, 7.424, 9.956], [1.555, 0.656, 9.707], [9.512, 1.874, 9.027], [1.65, 7.356, 6.515], [5.506, 9.09, 8.203], [5.422, 1.401, 7.659], [6.695, 9.185, 4.376], [4.413, 6.725, 3.009], [1.585, 4.663, 6.619], [8.37, 5.517, 5.689], [8.789, 0.5, 4.844], [1.872, 2.738, 4.843], [4.418, 8.252, 5.37], [1.089, 5.865, 4.347], [1.767, 4.916, 1.924], [3.328, 8.925, 2.786], [3.558, 0.695, 4.663], [2.815, 3.285, 10.119], [3.67, 2.977, 6.664], [7.054, 7.117, 7.203], [3.483, 5.848, 5.313], [4.502, 6.749, 8.343], [6.236, 1.366, 4.742], [9.57, 6.17, 7.847], [1.377, 2.225, 7.493], [9.465, 4.726, 2.79], [0.481, 9.6, 1.461], [0.36, 2.211, 1.203], [5.159, 3.766, 8.648], [6.699, 7.173, 9.697], [3.617, 7.786, 0.485]], "Sc": [[5.142, 4.71, 2.338], [5.49, 9.808, 5.845]], "Si": [[6.787, 1.991, 1.031], [7.0, 4.886, 5.163], [5.81, 2.904, 4.46], [7.086, 7.159, 1.072], [0.654, 1.073, 8.365], [7.973, 4.378, 2.261], [8.597, 6.803, 6.694], [1.244, 0.857, 1.182], [3.617, 6.442, 9.695], [5.152, 2.989, 7.256], [9.551, 2.943, 0.12], [0.317, 6.034, 9.172], [8.864, 9.861, 6.337], [4.59, 6.828, 4.705], [1.925, 5.955, 5.713], [4.448, 3.689, 10.115], [7.387, 0.399, 3.995], [9.915, 8.185, 1.207], [3.024, 2.135, 3.833], [0.781, 8.675, 6.113], [6.456, 0.306, 8.401], [2.101, 3.139, 6.409], [7.097, 9.687, 1.259], [5.939, 7.501, 8.313], [1.811, 4.537, 0.303], [0.609, 5.644, 2.84], [4.243, 7.971, 1.934], [2.536, 9.938, 3.736]]}}, "structure_relaxed_by_dft": {"cubic_cell_side_angstrom": 10.175, "positions_angstrom": {"N": [[0.133, 4.459, 9.949], [6.806, 0.578, 10.07], [7.029, 3.878, 3.692], [4.324, 5.287, 0.531], [8.078, 3.149, 0.998], [4.339, 3.149, 3.676], [6.111, 3.644, 6.02], [7.065, 5.72, 1.846], [7.213, 0.788, 2.325], [5.379, 2.875, 1.058], [8.234, 8.418, 1.316], [0.267, 10.032, 7.153], [2.038, 5.895, 9.4], [9.279, 8.184, 5.961], [2.198, 1.077, 2.64], [7.471, 0.013, 7.131]], "O": [[6.028, 6.12, 4.829], [5.863, 8.426, 1.57], [0.279, 7.132, 2.306], [1.45, 9.202, 4.687], [10.114, 7.434, 9.951], [1.532, 0.659, 9.695], [9.501, 1.886, 9.025], [1.65, 7.354, 6.505], [5.514, 9.098, 8.284], [5.427, 1.41, 7.681], [6.68, 9.179, 4.367], [4.439, 6.736, 3.008], [1.622, 4.674, 6.629], [8.355, 5.5, 5.723], [8.792, 0.482, 4.823], [1.861, 2.749, 4.834], [4.427, 8.234, 5.412], [1.074, 5.862, 4.351], [1.766, 4.919, 1.921], [3.421, 8.973, 2.817], [3.528, 0.696, 4.678], [2.814, 3.284, 10.127], [3.669, 2.932, 6.644], [7.038, 7.149, 7.204], [3.486, 5.827, 5.276], [4.508, 6.768, 8.369], [6.254, 1.363, 4.723], [9.558, 6.183, 7.852], [1.368, 2.248, 7.498], [9.468, 4.708, 2.798], [0.479, 9.602, 1.463], [0.358, 2.22, 1.203], [5.132, 3.792, 8.642], [6.738, 7.124, 9.692], [3.579, 7.79, 0.521]], "Sc": [[5.133, 4.712, 2.334], [5.491, 9.823, 5.806]], "Si": [[6.787, 1.992, 1.025], [6.986, 4.865, 5.181], [5.798, 2.896, 4.454], [7.095, 7.147, 1.077], [0.64, 1.092, 8.354], [7.979, 4.372, 2.274], [8.578, 6.811, 6.698], [1.233, 0.865, 1.174], [3.61, 6.452, 9.715], [5.141, 2.991, 7.264], [9.545, 2.954, 0.123], [0.315, 6.036, 9.171], [8.848, 9.867, 6.322], [4.603, 6.831, 4.711], [1.938, 5.954, 5.702], [4.447, 3.695, 10.119], [7.394, 0.39, 3.983], [9.93, 8.181, 1.2], [3.017, 2.129, 3.842], [0.768, 8.669, 6.105], [6.462, 0.307, 8.392], [2.098, 3.139, 6.401], [7.113, 9.691, 1.23], [5.95, 7.514, 8.347], [1.806, 4.534, 0.302], [0.607, 5.637, 2.833], [4.27, 7.981, 1.947], [2.532, 9.937, 3.736]]}}, "run_times": ["a learned potential's quench at 7 K/ps in LAMMPS, 4 melts to a run, 4 runs (400 to 403 atoms): 4,547 to 5,208 s each on 4 vCPUs (AMD EPYC).", "a learned potential's quench of 6 small cells in LAMMPS (83 atoms): 259 s on 4 vCPUs (AMD EPYC).", "r²SCAN relaxation, 6 runs (78 to 83 atoms): 19 to 44 s each on 16 vCPUs (AMD EPYC, Intel Xeon).", "r²SCAN single point, 6 runs (78 to 83 atoms): 6 to 15 s each on 16 vCPUs (AMD EPYC, Intel Xeon).", "HSE06 single point, 6 runs (78 to 83 atoms): 15 to 24 s each on 16 vCPUs (AMD EPYC, Intel Xeon)."]}